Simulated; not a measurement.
{"material": "Fddd Ag₂SO₄(001) on P6₃/mmc WSe₂(0001)", "family": "junctions of semiconductors and insulators", "design": {"substrate": "WSe2", "film": "Ag2SO4", "fit": 1}, "method": "One abrupt interface between two stoichiometric slabs in vacuum, at 0 K, with the film strained to the substrate. Indices are on the axes of each space group's standard setting. Each crystal was relaxed beforehand in r²SCAN+rVV10 in VASP. The learned potential PET-MAD ranked its faces and endings, and with D3 chose the arrangement, and but for magnetic metals and some other magnets set the film's thinning and inner displacements and each slab's far face, which DFT holds as they are. r²SCAN+rVV10 in our DFT code (PAW, 480 eV, dipole correction) relaxed up to 6 Å on each side of the interface, and the same atoms of each slab alone, for up to three pairs of endings. The values are those of the pair with the highest work of separation less the cost of its two cuts, which is the potential's less what the bare slabs gain in DFT. Band edges are those of the unstrained bulk crystals in HSE06, plus any spin–orbit shift from r²SCAN in VASP, lined up by the atoms' potentials in each slab's middle, and followed to the interface along any field there.", "check_against_measurements": {"summary": "The valence offsets were compared with published measurements on 103 pairs, whatever face was measured, and the conduction offsets on 40, many of them derived from measured gaps. They were 0.91 and 0.93 eV off (root mean square). Half of the valence offsets were within 0.38 eV, but 19 missed by over 1 eV, and the worst by 3.9 eV. Sorted afterwards, those with a face that is said to be made neutral by a partly filled plane, or with a warning of a field, did no better than predicting no change, and those with a gap of over 6 eV were about 1.2 eV off. The work and the dipole are unchecked. About a fifth of the library was added after this comparison: most of its magnets, ordered alloys and semimetals, every crystal of over 24 atoms, and those with Pr, Nd or a noble gas.", "properties": {"valence offset": {"bar": "missed, with a mean error in a change of 0.92 eV, against a bar of 0.35 and 1.76 for predicting no change", "least_change_taken_as_resolved": "0.95 eV"}, "conduction offset": {"bar": "missed, with a mean error in a change of 0.70 eV, against a bar of 0.35 and 1.42 for predicting no change", "least_change_taken_as_resolved": "0.95 eV"}}}, "known_limit": "Our DFT code often warns that a k-mesh, which is shifted off Γ, lacks the crystal's symmetry. For 107 bulk crystals with that warning, the HSE06 gaps were within 0.1 eV of VASP's. Its effect on the slabs is untested.", "warnings": ["Nothing tests how far the two crystals would react in time, or whether this interface could be grown. Other faces, endings or oxygen contents can give very different values."], "caution": "Some of these results are doubtful; see the notes after them.", "substrate": {"formula": "WSe2", "space_group": "P6_3/mmc", "lattice_lengths_A": [3.299, 3.299, 13.083], "face": "(0001)", "cells_in_the_ending": 1, "outer_planes_before_relaxing": "Se, W at 1.7 Å", "on_the_relaxed_bare_face": "each element's outermost atom lies at a depth of 0.0 Å for Se and 1.7 Å for W", "hse06_gap_eV": 1.42, "r2scan_rvv10_gap_without_spin_orbit_coupling_eV": 1.12, "spin_orbit_coupling_included": true, "bare_ionisation_energy_eV": 5.12, "bare_electron_affinity_eV": 3.7}, "film": {"formula": "Ag2SO4", "space_group": "Fddd", "lattice_lengths_A": [5.774, 10.155, 12.617], "face": "(001)", "cells_in_the_ending": 1, "outer_planes_before_relaxing": "O₂, Ag₂S at 0.9 Å, O₂ at 1.7 Å", "on_the_relaxed_bare_face": "each element's outermost atom lies at a depth of 0.0 Å for O, 0.9 Å for S and 0.9 Å for Ag", "note": "The lattice lengths are the unstrained crystal's, and the bare levels the strained film's.", "hse06_gap_eV": 3.16, "r2scan_rvv10_gap_without_spin_orbit_coupling_eV": 1.77, "spin_orbit_coupling_included": true, "bare_ionisation_energy_eV": 7.3, "bare_electron_affinity_eV": 4.13}, "fit": "1 cell of Ag₂SO₄(001) on 3 of WSe₂(0001), with [1-10] along [1-100], in 28.3 Å² and 78 atoms; the film is strained by −1.0% and −2.5% in the plane and +2.2% along its normal", "values": {"valence_offset_eV": -1.38, "conduction_offset_eV": 0.37, "work_of_separation_J_per_m2": 0.44, "shortest_distance_across_A": 3.03, "interface_dipole_eV": 0.8, "alignment": "straddling (type I), with the lower conduction edge in WSe₂ and the higher valence edge in WSe₂"}, "standard_errors": {}, "definitions": {"valence_offset_eV": "The film's valence edge less the substrate's.", "conduction_offset_eV": "The film's conduction edge less the substrate's.", "work_of_separation_J_per_m2": "The energy to part the interface into two relaxed slabs, with the film still strained.", "shortest_distance_across_A": "The shortest distance between an atom of the substrate and one of the film.", "interface_dipole_eV": "How far joining raises the film's levels against the substrate's, from where a common vacuum level puts them."}, "search": ["the learned potential PET-MAD, with D3's dispersion, relaxed 32 placings, and has a work of separation of 0.38 J/m² for this one", "WSe₂ ends, before relaxing and in one cell of its face, in Se, W at 1.7 Å", "Ag₂SO₄ ends, before relaxing and in one cell of its face, in O₂, Ag₂S at 0.9 Å, O₂ at 1.7 Å"], "other_endings": [], "bonding": "shortest distance across 3.03 Å (O–Se, the film's atom first); contacts within 1.17 times their covalent radii and 0.7 Å of both atoms' shortest: none", "structure": {"cell_A": [[0.0, 5.715, 0.0], [-4.949, -2.857, 0.0], [0.0, 0.0, 57.6]], "symbols": "Se W Se Se W Se Se W Se Se W Se Se W Se Se W Se Se W Se Se W Se Se W Se Se W Se Se W Se Se W Se O O Ag Ag S O O O O Ag Ag S O O O O Ag Ag S O O O O Ag Ag S O O O O Ag Ag S O O O O Ag Ag S O O", "substrate_atoms": 36, "positions_from_the_learned_potential_A": [[-1.64, 0.95, 6.98], [-3.3, 1.9, 8.65], [-1.65, 0.95, 10.31], [-3.3, 1.9, 13.62], [-1.65, 0.95, 15.29], [-3.3, 1.9, 16.96], [-1.65, 0.95, 20.17], [-3.3, 1.9, 21.83], [-1.65, 0.95, 23.5], [-4.93, 2.85, 26.71], [-3.29, 1.91, 28.37], [-4.94, 2.85, 30.03], [-3.29, 3.8, 6.98], [-4.95, -0.96, 8.65], [-3.3, 3.8, 10.31], [-0.0, 1.9, 13.62], [-3.3, -1.9, 15.29], [-0.0, 1.9, 16.96], [-3.3, -1.9, 20.17], [-0.0, 1.9, 21.83], [-3.3, -1.9, 23.5], [-1.64, 2.85, 26.71], [-4.94, -0.96, 28.36], [-1.63, 2.86, 30.02], [-4.94, 0.95, 6.98], [-1.65, 4.76, 8.65], [-4.95, 0.95, 10.31], [-1.65, 4.76, 13.62], [-0.0, 3.81, 15.29], [-1.65, 4.76, 16.96], [-0.0, 3.81, 20.17], [-1.65, 4.76, 21.83], [-0.0, 3.81, 23.5], [-3.29, -0.0, 26.71], [-1.64, 4.76, 28.36], [-3.29, -0.0, 30.01], [-2.82, -1.23, 50.62], [-3.29, 1.17, 50.61], [-4.64, 2.81, 49.7], [-1.46, 2.85, 49.7], [-3.05, -0.03, 49.78], [-1.86, 0.23, 48.9], [-4.24, -0.28, 48.9], [-4.24, 2.57, 47.29], [-1.87, 3.08, 47.29], [-1.47, -0.07, 46.48], [-4.64, -0.0, 46.47], [-3.05, 2.82, 46.43], [-3.28, -1.71, 45.56], [-2.82, 1.64, 45.56], [-0.34, 3.07, 44.05], [-0.81, -0.28, 44.06], [-2.19, 1.48, 43.21], [-3.92, -1.55, 43.21], [-0.58, 4.25, 43.19], [-4.35, 1.66, 42.32], [-1.76, 4.0, 42.33], [-1.75, 1.14, 40.84], [-4.35, -1.2, 40.84], [-3.92, 1.31, 39.96], [-2.19, 4.33, 39.96], [-0.58, 1.4, 39.98], [-0.81, 2.58, 39.11], [-0.35, 0.21, 39.12], [-2.89, -1.24, 37.54], [-3.23, 1.16, 37.53], [-4.73, 2.86, 36.77], [-1.42, 2.77, 36.76], [-3.07, -0.04, 36.66], [-1.88, 0.14, 35.79], [-4.26, -0.22, 35.8], [-4.26, 2.68, 34.35], [-1.84, 2.95, 34.33], [-1.39, -0.07, 33.34], [-4.71, -0.06, 33.35], [-3.06, 2.8, 33.5], [-3.18, -1.7, 32.63], [-2.95, 1.57, 32.66]], "relaxed_positions_A": [[-1.64, 0.95, 6.98], [-3.3, 1.9, 8.65], [-1.65, 0.95, 10.31], [-3.3, 1.9, 13.62], [-1.65, 0.95, 15.29], [-3.3, 1.9, 16.96], [-1.65, 0.95, 20.17], [-3.3, 1.9, 21.83], [-1.65, 0.95, 23.5], [-4.94, 2.83, 26.82], [-3.29, 1.89, 28.49], [-4.95, 2.84, 30.16], [-3.29, 3.8, 6.98], [-4.95, -0.96, 8.65], [-3.3, 3.8, 10.31], [0.0, 1.9, 13.62], [-3.3, -1.9, 15.29], [0.0, 1.9, 16.96], [-3.3, -1.9, 20.17], [0.0, 1.9, 21.83], [-3.3, -1.9, 23.5], [-1.64, 2.84, 26.82], [-4.94, -0.98, 28.48], [-1.62, 2.84, 30.15], [-4.94, 0.95, 6.98], [-1.65, 4.76, 8.65], [-4.95, 0.95, 10.31], [-1.65, 4.76, 13.62], [0.0, 3.81, 15.29], [-1.65, 4.76, 16.96], [0.0, 3.81, 20.17], [-1.65, 4.76, 21.83], [0.0, 3.81, 23.5], [-3.29, -0.01, 26.82], [-1.64, 4.74, 28.48], [-3.29, -0.02, 30.13], [-2.82, -1.23, 50.54], [-3.29, 1.17, 50.54], [-4.65, 2.81, 49.63], [-1.46, 2.85, 49.62], [-3.05, -0.03, 49.7], [-1.86, 0.22, 48.83], [-4.25, -0.29, 48.83], [-4.24, 2.57, 47.21], [-1.88, 3.08, 47.21], [-1.47, -0.07, 46.4], [-4.65, -0.0, 46.39], [-3.06, 2.82, 46.35], [-3.29, -1.71, 45.48], [-2.82, 1.64, 45.48], [-0.35, 3.07, 43.98], [-0.81, -0.28, 43.98], [-2.19, 1.48, 43.13], [-3.92, -1.55, 43.13], [-0.58, 4.25, 43.11], [-4.36, 1.66, 42.25], [-1.76, 4.0, 42.25], [-1.76, 1.14, 40.77], [-4.36, -1.2, 40.77], [-3.92, 1.31, 39.88], [-2.19, 4.33, 39.88], [-0.58, 1.39, 39.9], [-0.81, 2.58, 39.04], [-0.35, 0.21, 39.04], [-2.91, -1.23, 37.5], [-3.21, 1.17, 37.5], [-4.71, 2.88, 36.72], [-1.42, 2.77, 36.72], [-3.06, -0.03, 36.62], [-1.87, 0.13, 35.75], [-4.25, -0.2, 35.76], [-4.28, 2.74, 34.37], [-1.83, 2.93, 34.36], [-1.36, -0.08, 33.26], [-4.74, -0.01, 33.28], [-3.06, 2.82, 33.53], [-3.15, -1.68, 32.66], [-2.98, 1.58, 32.7]], "largest_force_eV_per_A": 0.063}, "notes_on_the_results": {"warnings": ["Alone, the slab of Ag₂SO₄ carries a field, by which its bare levels were moved 0.13 eV.", "The joined cell has rearranged, moving an atom of Se in WSe₂ by 1.9 Å, and another search could end elsewhere.", "Alone, the slab of WSe₂ has rearranged, moving an atom of W by 1.9 Å, much as in the joined cell. Its bare levels are that slab's, and the work is measured against it."]}, "run_times": ["structure search with the learned potential PET-MAD and D3 (78 atoms): 219 s on 16 vCPUs (AMD EPYC).", "r²SCAN+rVV10 potentials and edges of a bulk crystal in our DFT code, 2 runs (6 to 14 atoms): 6 to 7 s each on 16 vCPUs (AMD EPYC).", "HSE06 band edges of a bulk crystal in our DFT code, 2 runs (6 to 14 atoms): 15 to 24 s each on 16 vCPUs (AMD EPYC).", "r²SCAN+rVV10 relaxation of a slab in our DFT code, 3 runs (36 to 78 atoms): 39 to 413 s each on 16 vCPUs (AMD EPYC).", "r²SCAN+rVV10 single point of a slab in our DFT code, 3 runs (36 to 78 atoms): 15 to 56 s each on 16 vCPUs (AMD EPYC)."]}